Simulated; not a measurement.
{"material": "amorphous Si₆₃La₂₀Al₁₇ oxynitride with 40% N", "family": "silicate, aluminate and oxynitride glasses", "design": {"Al": 17, "Mg": 0, "Sr": 0, "La": 20, "Y": 0, "Sc": 0, "Ta": 0, "Ti": 0, "nitrogen": 40}, "nominal_atomic_percent": {"Si": 25.07, "La": 7.96, "Al": 6.77, "O": 36.12, "N": 24.08}, "method": "One small cell of this glass, which a learned potential quenched from the melt. r²SCAN in the DFT code relaxed the atoms without spin, in a cell whose volume the potential had set, and HSE06 was run on the result. A gap lies between a cell's highest filled and lowest empty levels at Γ, so tail and defect states count. The formation energy is from the elements' crystals and O₂ and N₂ molecules, with no correction. The quench is many orders of magnitude faster than any real melt's, and the glass has no hydrogen or pores, so a deposited film may be denser or lighter. This composition may crystallise, unmix or lose nitrogen when it is really melted.", "check_against_measurements": "None of these values has been checked against measurements.", "atoms_in_the_cell": {"Al": 5, "La": 6, "N": 19, "O": 28, "Si": 20}, "shows_crystalline_order": false, "formation_energy_ev_per_atom": -2.309, "r2scan_gap_ev": 3.572, "hse06_gap_ev": 4.464, "relaxation": {"converged": true, "steps": 6, "energy_change_ev": -0.144, "largest_force_left_ev_per_angstrom": 0.052}, "structure_from_the_learned_potential": {"cubic_cell_side_angstrom": 10.066, "positions_angstrom": {"Al": [[5.9, 9.672, 2.307], [1.321, 5.972, 3.911], [6.657, 7.141, 0.682], [4.808, 2.384, 3.797], [9.138, 7.368, 8.51]], "La": [[8.247, 7.441, 4.287], [4.606, 7.277, 5.114], [5.514, 3.256, 0.777], [8.03, 2.71, 4.675], [5.012, 0.613, 8.395], [1.288, 1.848, 8.644]], "N": [[2.585, 9.1, 1.907], [7.331, 7.235, 8.995], [9.475, 5.1, 0.983], [5.264, 8.366, 1.153], [0.994, 4.242, 3.28], [1.491, 4.038, 9.541], [3.519, 3.843, 2.09], [3.105, 6.307, 3.615], [0.878, 6.435, 5.697], [6.134, 3.5, 3.273], [3.121, 2.678, 4.513], [9.019, 3.016, 9.042], [9.08, 2.46, 2.557], [3.16, 6.319, 0.763], [4.28, 4.337, 9.156], [9.762, 8.528, 7.037], [0.449, 7.193, 2.722], [8.41, 4.958, 3.498], [2.336, 6.142, 8.134]], "O": [[5.996, 9.036, 4.004], [4.788, 7.21, 7.69], [7.498, 0.306, 2.366], [10.025, 9.86, 2.643], [1.984, 1.697, 2.317], [9.266, 0.771, 0.346], [8.071, 7.427, 1.744], [6.937, 7.303, 6.237], [9.805, 5.561, 8.114], [6.349, 5.129, 7.486], [1.323, 8.845, 4.573], [5.936, 1.48, 4.865], [5.267, 9.529, 6.424], [4.137, 4.261, 6.41], [4.59, 0.97, 2.475], [3.087, 1.91, 7.194], [10.017, 7.558, 10.01], [8.031, 0.475, 8.112], [1.519, 3.929, 6.595], [6.338, 5.466, 1.398], [7.907, 10.006, 5.554], [3.381, 1.102, 0.12], [2.557, 8.383, 6.764], [6.204, 6.301, 3.831], [10.032, 1.215, 6.636], [6.728, 1.475, 10.006], [3.269, 8.53, 9.327], [5.815, 2.611, 7.716]], "Si": [[6.256, 10.032, 5.287], [3.595, 8.04, 0.85], [1.136, 5.46, 7.092], [3.086, 0.698, 1.668], [8.229, 1.578, 9.37], [8.979, 0.877, 1.981], [5.132, 4.065, 7.726], [9.535, 4.115, 2.466], [6.427, 6.747, 7.675], [1.139, 8.767, 2.899], [9.884, 4.382, 9.524], [6.756, 5.032, 2.986], [9.004, 0.013, 6.858], [2.812, 5.116, 9.477], [3.214, 7.559, 8.029], [2.949, 3.138, 6.122], [1.07, 8.122, 6.035], [9.564, 6.829, 1.314], [2.287, 3.143, 3.083], [3.399, 5.489, 2.229]]}}, "structure_relaxed_by_dft": {"cubic_cell_side_angstrom": 10.066, "positions_angstrom": {"Al": [[5.917, 9.689, 2.305], [1.318, 5.946, 3.915], [6.676, 7.136, 0.692], [4.821, 2.409, 3.84], [9.131, 7.375, 8.514]], "La": [[8.267, 7.427, 4.283], [4.603, 7.27, 5.088], [5.529, 3.273, 0.765], [8.051, 2.713, 4.627], [5.018, 0.635, 8.406], [1.28, 1.814, 8.688]], "N": [[2.589, 9.109, 1.921], [7.323, 7.23, 8.988], [9.462, 5.11, 0.959], [5.266, 8.354, 1.172], [0.98, 4.229, 3.265], [1.484, 4.024, 9.546], [3.503, 3.836, 2.068], [3.11, 6.269, 3.639], [0.87, 6.436, 5.704], [6.133, 3.523, 3.297], [3.113, 2.699, 4.519], [9.043, 2.973, 9.07], [9.071, 2.473, 2.475], [3.148, 6.325, 0.78], [4.289, 4.395, 9.169], [9.759, 8.542, 7.038], [0.464, 7.184, 2.713], [8.412, 4.969, 3.481], [2.327, 6.134, 8.137]], "O": [[5.979, 9.049, 4.005], [4.777, 7.206, 7.666], [7.512, 0.317, 2.399], [10.035, 9.865, 2.64], [1.976, 1.692, 2.32], [9.253, 0.714, 0.333], [8.095, 7.448, 1.741], [6.953, 7.291, 6.23], [9.794, 5.54, 8.111], [6.332, 5.136, 7.458], [1.286, 8.853, 4.579], [5.938, 1.496, 4.899], [5.305, 9.532, 6.441], [4.136, 4.249, 6.408], [4.603, 0.986, 2.481], [3.078, 1.932, 7.219], [10.033, 7.568, 9.997], [8.051, 0.471, 8.1], [1.507, 3.94, 6.567], [6.364, 5.459, 1.391], [7.906, 10.017, 5.55], [3.394, 1.104, 0.142], [2.561, 8.375, 6.763], [6.214, 6.329, 3.812], [10.039, 1.217, 6.574], [6.728, 1.421, 10.02], [3.265, 8.507, 9.334], [5.801, 2.64, 7.809]], "Si": [[6.263, 10.036, 5.288], [3.592, 8.033, 0.865], [1.126, 5.454, 7.102], [3.099, 0.71, 1.686], [8.218, 1.543, 9.379], [8.987, 0.87, 1.957], [5.108, 4.09, 7.734], [9.53, 4.121, 2.434], [6.424, 6.749, 7.659], [1.134, 8.764, 2.898], [9.879, 4.361, 9.518], [6.757, 5.043, 2.981], [9.012, 0.038, 6.839], [2.802, 5.107, 9.489], [3.213, 7.542, 8.028], [2.937, 3.142, 6.133], [1.064, 8.124, 6.04], [9.577, 6.83, 1.295], [2.283, 3.14, 3.081], [3.349, 5.473, 2.225]]}}, "run_times": ["a learned potential's quench at 7 K/ps in LAMMPS, 4 melts to a run, 4 runs (397 to 402 atoms): 4,284 to 4,327 s each on 4 vCPUs (AMD EPYC).", "a learned potential's quench of 6 small cells in LAMMPS (78 atoms): 190 s on 4 vCPUs (AMD EPYC).", "r²SCAN relaxation, 6 runs (78 to 80 atoms): 36 to 65 s each on 16 vCPUs (Intel Xeon).", "r²SCAN single point, 6 runs (78 to 80 atoms): 6 to 8 s each on 16 vCPUs (AMD EPYC).", "HSE06 single point, 6 runs (78 to 80 atoms): 12 to 32 s each on 16 vCPUs (AMD EPYC, Intel Xeon)."]}